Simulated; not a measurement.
{"reaction": "InF3 + (CH3)3CNH2 → In((CH3)3CNH)F2 + HF", "what": "Protolysis in the gas: the (CH3)3CNH of (CH3)3CNH2 takes the place of F on In, and that leaves with its H.", "about": "One reaction of two uncharged molecules in the gas. The first is a precursor for atomic layer or chemical vapour deposition, a fragment of one or the product of its earlier exchanges, and the other a co-reactant, etchant, by-product or radical that it may meet. Such reactions run where doses overlap, and are only analogues of those on a surface. The reaction was listed by rule, so the same pair may react faster in another way, and its molecules may never have been made. Each is taken as a monomer, though some, such as BH3 and many of Al's, dimerise. Formulas show which atoms are joined, and no multiple bonds.", "method": {"program": "PySCF 2.15.1, in Gaussian basis sets with density fitting. Elements beyond Kr have scalar-relativistic core potentials, and lighter ones no relativity.", "search": "The learned potential OrbMol-v2 searched each molecule's shapes, conformers and spins. It sought the path from random guesses with the bonds half made, and by drawing the free molecules together, and followed each saddle down on both sides. Isomers of one complex are taken to interconvert freely.", "structures": "The lowest few forms of each molecule and the lowest path's saddles were relaxed in ωB97X-D3(BJ), in def2-TZVP with def2-SVP on C and H. So were that path's intermediates, and the reactants' complex and the deepest one where the potential binds them by over 34 kJ/mol, in one whole spin. That functional also gave the harmonic vibrations (by finite differences), the dipoles, the Mayer bond orders and the Hirshfeld charges, whose free atoms are spherical, spin-restricted Hartree–Fock ones.", "energies": "Single points on those structures in def2-TZVPD, with no counterpoise correction. ωB97M-V is the main method, and each molecule has the spin that is lowest in it. Open shells are unrestricted, and so is a singlet saddle, pair's complex or molecule with a partly filled d shell, where ωB97X-D3(BJ) finds that lower. Those states were tested for stability only in that functional, from which the others start. The d⁰ molecules of Cr, Ru and Os were tested too, unless a doubt says otherwise, but are taken as open shells only where all four functionals prefer that by 8 kJ/mol or more, since exact exchange favours it. Other singlet molecules are restricted and untested. r²SCAN has no exact exchange, and usually puts barriers too low. Spin–orbit coupling is left out, but for the levels of free O, OH and halogen atoms, which are from separate first-order PBE0 runs in our DFT code.", "CCSD(T)": "On restricted Hartree–Fock orbitals with a frozen core, in def2-TZVPP, plus MP2's change on going to def2-QZVPP. It isn't extrapolated to a complete basis. Transition metals' outer s and p shells, and the d shells of Ga to Br and In to I, are correlated in these valence bases with no counterpoise correction, which overbinds their saddles and complexes (by up to 26 kJ/mol, or 39%, in a few tests in MP2).", "thermal_terms": "Ideal gases at 1 bar, of rigid rotors with unscaled harmonic vibrations, each in one conformer. The entropy of modes under about 100 cm⁻¹ is damped by Grimme's formula. All the methods share these terms.", "rates": "Transition-state theory from the free reactants over each saddle, with Eckart's tunnelling. That is in series with their meeting, as hard spheres 5 Å across, and with the products' parting, by detailed balance with such a meeting (or for a single product, with its falling apart at kT/h). They're forward rates, in the limit of high pressure, with any complex in a steady state. An error of 10 kJ/mol changes one eightfold at 300 °C. The shared entropies' error can be tenfold too, and isn't in the spread."}, "known_errors": ["Against measurements on small molecules, ωB97M-V missed three of our five marks. Its reaction enthalpies are off by 7 kJ/mol on average (8%) in 27 cases with no transition metal, which passed, and by 20 (24%) in 14 with one, which missed. Its 16 rates of abstraction are off threefold on average, which passed. Its 12 other rates are off twentyfold, and their changes between like cases by 106%, which missed. The worst are its only two of transition metals: Ti(NMe2)4 with NH3 is ten million times too slow, for no known reason, and Fe(CO)4 with H2, which changes spin, 20,000 times too fast. Its 20 activation energies are off by 7 kJ/mol (42%), which missed. In that order CCSD(T), which lacks that Ti case, is off by 6%, 16%, elevenfold, eightfold and 21%. Four more cases have no calculated rate. Nearly all the rates are of silanes and germanes, and none is of Mo, W, Ru, Rh or Ir, nor of an exchange between centres, a silylation, an addition to an oxo or a transfer of O.", "In 47 random cases with a rate, most of them small, a separate search from other random starts gave one over ten times higher in 1 (2%), by 300,000 times, and over ten times lower in 2.", "DFT refines only the potential's lowest saddle for a stage, unless that fails. "], "molecules": {"InF3": {"spin": "singlet", "reacting_bonds": ["In–F 1.92 Å, order 0.91"], "charges_e": ["In +0.99"], "dipole_D": 0.01, "symmetry_number": 6}, "(CH3)3CNH2": {"spin": "singlet", "reacting_bonds": ["H–N 1.02 Å, order 0.99"], "dipole_D": 1.29, "symmetry_number": 1}, "In((CH3)3CNH)F2": {"spin": "singlet", "reacting_bonds": ["In–N 1.99 Å, order 1.10"], "charges_e": ["In +0.81"], "dipole_D": 4.59, "symmetry_number": 1}, "HF": {"spin": "singlet", "reacting_bonds": ["H–F 0.93 Å, order 0.97"], "dipole_D": 1.9, "symmetry_number": 1}}, "reaction_enthalpy_at_298_K_kJ_mol": {"ωB97M-V": 17.4, "PW6B95-D3(BJ)": 15.6, "PBE0-D3(BJ)": 13.4, "r²SCAN-D4": 19.7, "CCSD(T)": 5.6, "range": "14.1 kJ/mol, 98% of their mean size", "signs": "agree"}, "of_which_zero_point_kJ_mol": -8.0, "reaction_entropy_at_298_K_J_mol_K": -16.5, "ωB97M-V_reaction_free_energy_at_1_bar_kJ_mol": {"100 °C": 24.3, "200 °C": 26.8, "300 °C": 29.3, "400 °C": 31.8}, "paths": [{"whole_spin": "singlet", "tries": 80, "path": "The lowest found. A lower one may exist.", "stages": [{"no_barrier": "On the potential the free products can fall together into the reactants' complex with no barrier. ωB97X-D3(BJ) single points at 21 places on that approach, from +2 to -209 kJ/mol over those molecules in their lowest spins, show none over 4 kJ/mol, though one between two of them wouldn't show, and that functional and basis tend to bind more than ωB97M-V does."}], "lowest_complexes_found": [{"what": "the reactants' complex", "enthalpy_over_the_free_reactants_at_298_K_kJ_mol": {"ωB97M-V": -165.7, "PW6B95-D3(BJ)": -161.2, "PBE0-D3(BJ)": -164.5, "r²SCAN-D4": -166.1, "range": "4.9 kJ/mol, 3% of their mean size", "signs": "agree"}, "entropy_at_298_K_J_mol_K": -159.6, "parting": ["In–F 1.96 Å, order 0.82", "H–N 1.02 Å, order 0.95"], "forming": ["In–N 2.23 Å, order 0.46", "H–F 2.85 Å, order 0.00"], "charge_on_the_first_reactants_atoms_e": -0.37}]}], "rates": {"no_saddle": "The methods enter only by the reaction's free energy, so their agreement says nothing of the rate's error.", "°C": [100, 200, 300, 400], "log10_rate_constant_cm3_per_molecule_and_s": {"ωB97M-V": [-12.7, -12.2, -11.9, -11.6], "PW6B95-D3(BJ)": [-12.4, -12.0, -11.7, -11.5], "PBE0-D3(BJ)": [-12.1, -11.8, -11.5, -11.3], "r²SCAN-D4": [-13.0, -12.5, -12.1, -11.8], "CCSD(T)": [-11.1, -10.9, -10.8, -10.7], "range": [1.9, 1.6, 1.3, 1.1]}, "ωB97M-V_log10_chance_per_collision": [-3.2, -2.7, -2.5, -2.2], "ωB97M-V_limited_at_300_°C_by": "the products' parting, so this is only a ceiling, and the need to line up can make the real rate far lower"}, "doubts": ["Some of these results are doubtful; see the notes after them."], "notes_on_the_results": {"doubts": ["At 100 °C and 1 bar a complex's free energy in ωB97M-V is 105 kJ/mol under both the free reactants' and the products'. So once collisions have cooled it the pair can be held there, and the products may come far more slowly than this rate, which counts only free reactants."]}, "run_times": ["search over shapes, conformers and spins, with the learned potential OrbMol-v2, 4 runs (2 to 18 atoms): 12 to 47 s each on 4 vCPUs (AMD EPYC, Intel Xeon).", "ωB97X-D3(BJ) relaxations and vibrations, and single points in four functionals, in PySCF, 3 runs (2 to 16 atoms): 10 to 340 s each on 4 vCPUs (AMD EPYC).", "ωB97X-D3(BJ) relaxations and vibrations, and single points in four functionals, in PySCF (18 atoms): 1,039 s on 8 vCPUs (AMD EPYC).", "search for a reaction's path, with the learned potential OrbMol-v2 (20 atoms): 655 s on 16 vCPUs (AMD EPYC).", "ωB97X-D3(BJ) single points along a path, in PySCF (20 atoms): 332 s on 8 vCPUs (AMD EPYC).", "ωB97X-D3(BJ) relaxation of a complex, its vibrations, and single points in four functionals, in PySCF (20 atoms): 1,672 s on 8 vCPUs (AMD EPYC).", "CCSD(T) in a triple-zeta basis, and MP2 in that and a quadruple-zeta one, in PySCF, 2 runs (2 to 4 atoms): 4 to 72 s each on 4 vCPUs (AMD EPYC).", "CCSD(T) in a triple-zeta basis, and MP2 in that and a quadruple-zeta one, in PySCF (16 atoms): 439 s on 16 vCPUs (AMD EPYC).", "CCSD(T) in a triple-zeta basis, and MP2 in that and a quadruple-zeta one, in PySCF (18 atoms): 3,762 s on 32 vCPUs (AMD EPYC)."]}